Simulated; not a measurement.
{"formula": "Zr5Si3S", "space_group": "P6_3/mcm", "property": "plasma frequency and Fermi velocity", "method": {"name": "r²SCAN", "program": "The DFT code and BoltzTraP2 26.3.1", "known_error": "In our tests on 28 metals, its plasma frequencies missed the measured ones by 13% in the median and were mostly too high, most of all in the magnets Fe and FeSn, at 1.7 and 2.6 times the measured."}, "notes": ["BoltzTraP2 interpolated the bands from 360 irreducible k-points. The sums over the Fermi surface are at 300 K, without spin–orbit coupling. The plasma frequency is Drude's, unscreened. All electrons are taken to have one mean free path λ, which isn't calculated. Correlations that make electrons heavier are left out."], "structure": {"cell": {"a": 8.084, "c": 5.807}, "sites": [["Zr", "4d", "1/3", "2/3", 0], ["Zr", "6g", 0.2621, 0, 0.25], ["Si", "6g", 0.6009, 0, 0.25], ["S", "2b", 0, 0, 0]], "relaxed_in": "r²SCAN", "starting_structure": "a guess, made by putting other elements into another crystal's structure, and relaxing or resizing it with learned potentials"}, "values": {"plasma_frequency_eV": 2.6, "rms_fermi_velocity_1e5_m_per_s": 3.75, "resistivity_times_mean_free_path_1e-16_ohm_m2": 28.9, "lowest_plasma_frequency_eV": 2.29, "highest_plasma_frequency_eV": 3.13, "resistivity_times_mean_free_path_along_best_axis_1e-16_ohm_m2": 20.2, "resistivity_times_mean_free_path_along_worst_axis_1e-16_ohm_m2": 36.9}, "ground_state": {"method": "r²SCAN", "program": "dft", "energy_above_hull_meV_per_atom": 32, "magnetic_order": "none"}, "notes_on_the_results": {"notes": ["The plasma frequency is 2.29 eV in the ab plane and 3.13 along c, with a root mean square of 2.60. On their own k-mesh, these sums have 0.34 states per eV and atom at the Fermi level.", "The resistivity times λ is 36.9 × 10⁻¹⁶ Ω m² in the ab plane and 20.2 along c, with a harmonic mean of 28.9."]}, "run_times": {"this_property": ["r²SCAN single point with band energies, 7 runs (18 atoms, 175 k-points): from 10 s (bands at 35 k-points) to 29 s (bands at 320 k-points) on 16 vCPUs (AMD EPYC), summing to 2.5 min.", "BoltzTraP2, band interpolation and Boltzmann transport, 4 runs (18 atoms, 9 bands): from 2 s (70 irreducible k-points) to 4 s (360 irreducible k-points) on 4 vCPUs (Intel Xeon), summing to 12 s.", "Together these used 41 vCPU-minutes."]}}